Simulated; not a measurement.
{"reaction": "WO(CH3)2F2 + Al(CH3)3 → WO(CH3)3F + Al(CH3)2F", "what": "Exchange of ligands in the gas: F on W changes places with CH3 on the Al of Al(CH3)3.", "about": "One reaction of two uncharged molecules in the gas. The first is a precursor for atomic layer or chemical vapour deposition, a fragment of one or the product of its earlier exchanges, and the other a co-reactant, etchant, by-product or radical that it may meet. Such reactions run where doses overlap, and are only analogues of those on a surface. The reaction was listed by rule, so the same pair may react faster in another way, and its molecules may never have been made. Each is taken as a monomer, though some, such as BH3 and many of Al's, dimerise. Formulas show which atoms are joined, and no multiple bonds.", "method": {"program": "PySCF 2.15.1, in Gaussian basis sets with density fitting. Elements beyond Kr have scalar-relativistic core potentials, and lighter ones no relativity.", "search": "The learned potential OrbMol-v2 searched each molecule's shapes, conformers and spins. It sought the path from random guesses with the bonds half made, and by drawing the free molecules together, and followed each saddle down on both sides. Isomers of one complex are taken to interconvert freely.", "structures": "The lowest few forms of each molecule and the lowest path's saddles were relaxed in ωB97X-D3(BJ), in def2-TZVP with def2-SVP on C and H. So were that path's intermediates, and the reactants' complex and the deepest one where the potential binds them by over 34 kJ/mol, in one whole spin. That functional also gave the harmonic vibrations (by finite differences), the dipoles, the Mayer bond orders and the Hirshfeld charges, whose free atoms are spherical, spin-restricted Hartree–Fock ones. A structure that is marked as repeated is ωB97X-V's instead, as are its vibrations.", "energies": "Single points on those structures in def2-TZVPD, with no counterpoise correction. ωB97M-V is the main method, and each molecule has the spin that is lowest in it. Open shells are unrestricted, and so is a singlet saddle, pair's complex or molecule with a partly filled d shell, where ωB97X-D3(BJ) finds that lower. Those states were tested for stability only in that functional, from which the others start. The d⁰ molecules of Cr, Ru and Os were tested too, unless a doubt says otherwise, but are taken as open shells only where all four functionals prefer that by 8 kJ/mol or more, since exact exchange favours it. Other singlet molecules are restricted and untested. r²SCAN has no exact exchange, and usually puts barriers too low. Spin–orbit coupling is left out, but for the levels of free O, OH and halogen atoms, which are from separate first-order PBE0 runs in our DFT code.", "CCSD(T)": "On restricted Hartree–Fock orbitals with a frozen core, in def2-TZVPP, plus MP2's change on going to def2-QZVPP. It isn't extrapolated to a complete basis. Transition metals' outer s and p shells, and the d shells of Ga to Br and In to I, are correlated in these valence bases with no counterpoise correction, which overbinds their saddles and complexes (by up to 26 kJ/mol, or 39%, in a few tests in MP2).", "thermal_terms": "Ideal gases at 1 bar, of rigid rotors with unscaled harmonic vibrations, each in one conformer. The entropy of modes under about 100 cm⁻¹ is damped by Grimme's formula. All the methods share these terms.", "rates": "Transition-state theory from the free reactants over each saddle, with Eckart's tunnelling. That is in series with their meeting, as hard spheres 5 Å across, and with the products' parting, by detailed balance with such a meeting (or for a single product, with its falling apart at kT/h). They're forward rates, in the limit of high pressure, with any complex in a steady state. An error of 10 kJ/mol changes one eightfold at 300 °C. The shared entropies' error can be tenfold too, and isn't in the spread."}, "known_errors": ["Against measurements on small molecules, ωB97M-V missed three of our five marks. Its reaction enthalpies are off by 7 kJ/mol on average (8%) in 27 cases with no transition metal, which passed, and by 20 (24%) in 14 with one, which missed. Its 16 rates of abstraction are off threefold on average, which passed. Its 12 other rates are off twentyfold, and their changes between like cases by 106%, which missed. The worst are its only two of transition metals: Ti(NMe2)4 with NH3 is ten million times too slow, for no known reason, and Fe(CO)4 with H2, which changes spin, 20,000 times too fast. Its 20 activation energies are off by 7 kJ/mol (42%), which missed. In that order CCSD(T), which lacks that Ti case, is off by 6%, 16%, elevenfold, eightfold and 21%. Four more cases have no calculated rate. Nearly all the rates are of silanes and germanes, and none is of Mo, W, Ru, Rh or Ir, nor of an exchange between centres, a silylation, an addition to an oxo or a transfer of O.", "In 47 random cases with a rate, most of them small, a separate search from other random starts gave one over ten times higher in 1 (2%), by 300,000 times, and over ten times lower in 2.", "DFT refines only the potential's lowest saddle for a stage, unless that fails. "], "molecules": {"WO(CH3)2F2": {"spin": "singlet", "reacting_bonds": ["W–F 1.86 Å, order 1.00"], "charges_e": ["W +0.84"], "dipole_D": 2.06, "symmetry_number": 2}, "Al(CH3)3": {"spin": "singlet", "reacting_bonds": ["Al–C 1.96 Å, order 1.05"], "dipole_D": 0.01, "symmetry_number": 6}, "WO(CH3)3F": {"spin": "singlet", "reacting_bonds": ["W–C 2.09 Å, order 1.07"], "charges_e": ["W +0.73"], "dipole_D": 0.26, "symmetry_number": 3}, "Al(CH3)2F": {"spin": "singlet", "reacting_bonds": ["Al–F 1.67 Å, order 1.06"], "charges_e": ["Al +0.65"], "dipole_D": 1.97, "symmetry_number": 2}}, "reaction_enthalpy_at_298_K_kJ_mol": {"ωB97M-V": -49.3, "PW6B95-D3(BJ)": -56.7, "PBE0-D3(BJ)": -52.1, "r²SCAN-D4": -47.1, "CCSD(T)": -63.8, "range": "16.7 kJ/mol, 31% of their mean size", "signs": "agree"}, "of_which_zero_point_kJ_mol": 1.2, "reaction_entropy_at_298_K_J_mol_K": 19.2, "ωB97M-V_reaction_free_energy_at_1_bar_kJ_mol": {"100 °C": -56.0, "200 °C": -57.2, "300 °C": -58.3, "400 °C": -59.2}, "paths": [{"whole_spin": "singlet", "tries": 64, "path": "The lowest found. A lower one may exist.", "stages": [{"no_barrier": "On the potential the free reactants can fall together into an intermediate with both the old and the new bonds with no barrier. ωB97X-D3(BJ) single points at 23 places on that approach, from +6 to -106 kJ/mol over those molecules in their lowest spins, show none over 4 kJ/mol, though one between two of them wouldn't show, and that functional and basis tend to bind more than ωB97M-V does."}, {"imaginary_mode_cm-1": "83i", "enthalpy_over_the_free_reactants_at_298_K_kJ_mol": {"ωB97M-V": -77.4, "PW6B95-D3(BJ)": -77.6, "PBE0-D3(BJ)": -64.1, "r²SCAN-D4": -61.1, "range": "16.5 kJ/mol, 24% of their mean size", "signs": "agree"}, "of_which_zero_point_kJ_mol": 11.4, "entropy_at_298_K_J_mol_K": -195.6, "parting": ["W–F 2.47 Å, order 0.16", "Al–C 2.94 Å, order 0.10"], "forming": ["W–C 2.18 Å, order 0.97", "Al–F 1.71 Å, order 0.84"], "charge_on_the_first_reactants_atoms_e": -0.17, "structure_Å": "W 0.00 0.00 0.00; C 0.70 -1.96 0.34; H 0.75 -2.29 1.38; H 0.17 -2.71 -0.28; H 1.73 -1.86 -0.06; C -1.66 -0.81 1.14; H -1.90 -1.83 0.80; H -1.37 -0.86 2.20; H -2.57 -0.20 1.06; F 1.57 1.08 -0.11; F 1.10 0.09 2.21; O -0.73 -0.06 -1.51; Al 1.56 1.69 2.57; C -0.89 1.75 0.94; H -1.77 2.02 0.33; H -1.24 1.62 1.98; H -0.20 2.61 0.87; C 3.30 2.32 2.00; H 3.19 3.14 1.27; H 3.88 1.52 1.51; H 3.88 2.71 2.85; C 0.49 2.55 3.94; H 0.10 3.52 3.60; H -0.38 1.94 4.26; H 1.10 2.75 4.84"}]}], "rates": {"°C": [100, 200, 300, 400], "log10_rate_constant_cm3_per_molecule_and_s": {"ωB97M-V": [-9.5, -9.5, -9.6, -10.1], "PW6B95-D3(BJ)": [-9.5, -9.5, -9.6, -10.1], "PBE0-D3(BJ)": [-9.5, -9.7, -10.4, -11.1], "r²SCAN-D4": [-9.5, -9.9, -10.7, -11.3], "range": [0.0, 0.4, 1.1, 1.2]}, "ωB97M-V_log10_chance_per_collision": [0.0, 0.0, -0.2, -0.7], "ωB97M-V_limited_at_300_°C_by": "the reactants' meeting, so this is only a ceiling, and the need to line up can make the real rate far lower", "ωB97M-V_tunnelling_factor_at_the_highest_saddle": [1.0, 1.0, 1.0, 1.0]}, "doubts": ["Some of these results are doubtful; see the notes after them."], "notes_on_the_results": {"doubts": ["Its highest saddle lies below the free reactants in electronic energy, where transition-state theory overstates the rate."]}, "run_times": ["search over shapes, conformers and spins, with the learned potential OrbMol-v2, 4 runs (10 to 15 atoms): 19 to 33 s each on 4 vCPUs (AMD EPYC).", "ωB97X-D3(BJ) relaxations and vibrations, and single points in four functionals, in PySCF, 2 runs (12 to 15 atoms): 557 to 737 s each on 8 vCPUs (AMD EPYC, Intel Xeon).", "ωB97X-D3(BJ) relaxations and vibrations, and single points in four functionals, in PySCF, 2 runs (10 to 13 atoms): 127 to 320 s each on 4 vCPUs (AMD EPYC).", "search for a reaction's path, with the learned potential OrbMol-v2 (25 atoms): 1,232 s on 16 vCPUs (AMD EPYC).", "ωB97X-D3(BJ) single points along a path, in PySCF (25 atoms): 366 s on 16 vCPUs (AMD EPYC).", "ωB97X-D3(BJ) saddle search and vibrations, and single points in four functionals, in PySCF (25 atoms): 1,885 s on 16 vCPUs (AMD EPYC).", "ωB97X-D3(BJ) relaxation of a complex, its vibrations, and single points in four functionals, in PySCF, 3 runs (25 atoms): 3,358 to 4,557 s each on 16 vCPUs (AMD EPYC, Intel Xeon).", "ωB97X-V relaxation of a complex, its vibrations, and single points in four functionals, in PySCF, 2 runs (25 atoms): 3,338 to 4,650 s each on 32 vCPUs (AMD EPYC, Intel Xeon).", "CCSD(T) in a triple-zeta basis, and MP2 in that and a quadruple-zeta one, in PySCF, 2 runs (12 to 15 atoms): 907 to 1,465 s each on 16 vCPUs (AMD EPYC, Intel Xeon).", "CCSD(T) in a triple-zeta basis, and MP2 in that and a quadruple-zeta one, in PySCF, 2 runs (10 to 13 atoms): 176 to 398 s each on 8 vCPUs (AMD EPYC)."]}